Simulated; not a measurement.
{"material": "Cmcm InPO₄(011) on Fm-3m RbI(100)", "family": "junctions of semiconductors and insulators", "design": {"substrate": "RbI", "film": "InPO4", "fit": 1}, "method": "One abrupt interface between two stoichiometric slabs in vacuum, at 0 K, with the film strained to the substrate. Indices are on the axes of each space group's standard setting. Each crystal was relaxed beforehand in r²SCAN+rVV10 in VASP. The learned potential PET-MAD ranked its faces and endings, and with D3 chose the arrangement, and but for magnetic metals and some other magnets set the film's thinning and inner displacements and each slab's far face, which DFT holds as they are. r²SCAN+rVV10 in our DFT code (PAW, 480 eV, dipole correction) relaxed up to 6 Å on each side of the interface, and the same atoms of each slab alone, for up to three pairs of endings. The values are those of the pair with the highest work of separation less the cost of its two cuts, which is the potential's less what the bare slabs gain in DFT. That pair's bare film is then compared, by its shape, with a table, made once beforehand, of the substrates that this library's calculations relaxed for the same cut of its face. Here the most like of them lies clearly above the lowest in a cell that tiles this one, of those with no more paired anions. So the film is also started from that lowest slab, strained to fit, and relaxed and run in the same way as the search's. It ends 0.22 J/m² lower, so the work of separation, the film's bare levels and the dipole are that film's. The field that carries the film's band edges to the interface in the joined cell is still fitted with the search's own film. Band edges are those of the unstrained bulk crystals in HSE06, plus any spin–orbit shift, lined up by the atoms' potentials in each slab's middle, and followed to the interface along any field there. The spin–orbit shifts of RbI and InPO₄ are from r²SCAN in VASP.", "check_against_measurements": {"summary": "The valence offsets were compared with published measurements on 103 pairs, whatever face was measured, and the conduction offsets on 40, many of them derived from measured gaps. They were 0.91 and 0.93 eV off (root mean square). Half of the valence offsets were within 0.38 eV, but 19 missed by over 1 eV, and the worst by 3.9 eV. Sorted afterwards, those with a face that is said to be made neutral by a partly filled plane, or with a warning of a field, did no better than predicting no change, and those with a gap of over 6 eV were about 1.2 eV off. The work and the dipole are unchecked. About a fifth of the library was added after this comparison: most of its magnets, ordered alloys and semimetals, every crystal of over 24 atoms, and those with Pr, Nd or a noble gas.", "properties": {"valence offset": {"bar": "missed, with a mean error in a change of 0.92 eV, against a bar of 0.35 and 1.76 for predicting no change", "least_change_taken_as_resolved": "0.95 eV"}, "conduction offset": {"bar": "missed, with a mean error in a change of 0.70 eV, against a bar of 0.35 and 1.42 for predicting no change", "least_change_taken_as_resolved": "0.95 eV"}}}, "known_limit": "Our DFT code often warns that a k-mesh, which is shifted off Γ, lacks the crystal's symmetry. For 107 bulk crystals with that warning, the HSE06 gaps were within 0.1 eV of VASP's. Its effect on the slabs is untested.", "warnings": ["Nothing tests how far the two crystals would react in time, or whether this interface could be grown. Other faces, endings or oxygen contents can give very different values."], "caution": "Some of these results are doubtful; see the notes after them.", "substrate": {"formula": "RbI", "space_group": "Fm-3m", "lattice_lengths_A": [7.315, 7.315, 7.315], "face": "(100)", "cells_in_the_ending": 1, "outer_planes_before_relaxing": "RbI, RbI at 3.7 Å", "on_the_relaxed_bare_face": "each element's outermost atom lies at a depth of 0.0 Å for I and 0.0 Å for Rb", "hse06_gap_eV": 4.61, "r2scan_rvv10_gap_without_spin_orbit_coupling_eV": 4.42, "spin_orbit_coupling_included": true, "bare_ionisation_energy_eV": 5.91, "bare_electron_affinity_eV": 1.3}, "film": {"formula": "InPO4", "space_group": "Cmcm", "lattice_lengths_A": [5.329, 7.944, 6.783], "face": "(011)", "cells_in_the_ending": 1, "outer_planes_before_relaxing": "O₄, P at 0.6 Å, In₂ at 1.1 Å, P at 1.7 Å", "on_the_relaxed_bare_face": "each element's outermost atom lies at a depth of 0.0 Å for O, 0.9 Å for P and 1.5 Å for In", "note": "The lattice lengths are the unstrained crystal's, and the bare levels the strained film's.", "hse06_gap_eV": 4.53, "r2scan_rvv10_gap_without_spin_orbit_coupling_eV": 3.34, "spin_orbit_coupling_included": true, "bare_ionisation_energy_eV": 9.36, "bare_electron_affinity_eV": 4.83}, "fit": "1 cell of InPO₄(011) on 2 of RbI(100), with [100] along [011], in 53.5 Å² and 104 atoms; the film is strained by −1.0% and −2.9% in the plane and +2.0% along its normal", "values": {"valence_offset_eV": null, "conduction_offset_eV": null, "work_of_separation_J_per_m2": 0.43, "shortest_distance_across_A": 2.74, "interface_dipole_eV": null, "alignment": null}, "standard_errors": {}, "definitions": {"valence_offset_eV": "The film's valence edge less the substrate's.", "conduction_offset_eV": "The film's conduction edge less the substrate's.", "work_of_separation_J_per_m2": "The energy to part the interface into two relaxed slabs, with the film still strained.", "shortest_distance_across_A": "The shortest distance between an atom of the substrate and one of the film.", "interface_dipole_eV": "How far joining raises the film's levels against the substrate's, from where a common vacuum level puts them."}, "search": ["the learned potential PET-MAD, with D3's dispersion, relaxed 32 placings, and has a work of separation of 0.65 J/m² for this one, against its own bare slabs", "RbI ends, before relaxing and in one cell of its face, in RbI, RbI at 3.7 Å", "InPO₄ ends, before relaxing and in one cell of its face, in O₄, P at 0.6 Å, In₂ at 1.1 Å, P at 1.7 Å"], "other_endings": [], "bonding": "shortest distance across 2.74 Å (O–Rb, the film's atom first); contacts within 1.17 times their covalent radii and 0.7 Å of both atoms' shortest: O–Rb 7.5 per nm² at 2.74–3.29 Å, In–I 1.9 per nm² at 2.86 Å, P–Rb 1.9 per nm² at 3.51 Å", "structure": {"cell_A": [[5.173, 0.0, 0.0], [0.0, 10.345, 0.0], [0.0, 0.0, 50.4]], "symbols": "Rb I Rb I Rb I Rb I Rb I Rb I Rb I Rb I Rb I Rb I O O O O P In In P O O O O O O O O P In In P O O O O O O O O P In In P O O O O O O O O P In In P O O O O O O O O P In In P O O O O O O O O P In In P O O O O O O O O P In In P O O O O", "substrate_atoms": 20, "positions_from_the_learned_potential_A": [[0.0, 0.0, 7.28], [2.59, 2.59, 7.26], [2.6, 2.6, 10.92], [5.17, 0.0, 10.93], [0.0, 0.0, 14.58], [2.59, 2.59, 14.58], [2.54, 2.56, 18.35], [5.12, 0.07, 18.14], [0.02, 0.13, 22.94], [3.31, 3.2, 23.79], [0.0, 5.18, 7.28], [2.59, 7.76, 7.26], [2.6, 7.77, 10.92], [5.17, 5.17, 10.93], [0.0, 5.17, 14.58], [2.59, 7.76, 14.58], [2.53, 7.78, 18.19], [5.12, 5.16, 18.35], [4.88, 6.32, 22.76], [2.48, 8.53, 21.52], [2.92, 2.61, 43.06], [0.41, 2.65, 43.06], [1.7, 4.81, 43.01], [1.64, 10.11, 43.14], [1.68, 3.3, 42.51], [4.27, 1.55, 41.94], [1.68, 6.39, 41.81], [1.67, 9.81, 41.71], [1.68, 3.23, 40.98], [1.68, 8.29, 41.31], [0.41, 0.06, 40.94], [2.95, 0.05, 40.98], [0.33, 5.61, 40.37], [3.01, 5.62, 40.36], [4.26, 7.74, 40.31], [4.26, 2.69, 40.18], [4.26, 6.33, 39.77], [1.67, 4.32, 39.23], [4.26, 9.57, 39.38], [4.26, 2.41, 38.71], [4.27, 6.09, 38.29], [4.26, 0.96, 38.28], [3.02, 3.1, 38.08], [0.33, 3.1, 38.08], [2.93, 8.64, 37.82], [0.42, 8.64, 37.81], [1.67, 0.41, 37.68], [1.67, 5.64, 37.58], [1.67, 9.33, 37.19], [4.26, 7.37, 36.64], [1.67, 2.19, 36.64], [1.68, 5.4, 36.09], [1.68, 9.09, 35.7], [1.68, 3.97, 35.61], [0.43, 6.11, 35.48], [2.93, 6.11, 35.48], [0.34, 1.27, 35.17], [3.01, 1.27, 35.16], [4.26, 3.4, 35.05], [4.26, 8.63, 34.95], [4.26, 1.97, 34.56], [1.67, 0.01, 34.01], [4.26, 5.18, 34.01], [4.26, 8.4, 33.46], [4.26, 1.74, 33.07], [4.26, 6.96, 32.98], [3.02, 9.1, 32.85], [0.34, 9.1, 32.85], [2.92, 4.26, 32.54], [0.43, 4.26, 32.53], [1.68, 6.4, 32.42], [1.67, 1.28, 32.32], [1.67, 4.96, 31.93], [4.26, 3.0, 31.38], [1.67, 8.17, 31.38], [1.68, 1.04, 30.83], [1.68, 4.72, 30.43], [1.68, 9.96, 30.34], [0.42, 1.73, 30.2], [2.94, 1.73, 30.21], [0.37, 7.23, 29.93], [3.04, 7.22, 30.0], [4.28, 9.36, 29.71], [4.27, 4.27, 29.67], [4.27, 7.89, 29.35], [1.74, 5.99, 28.76], [4.26, 0.81, 28.7], [4.33, 4.03, 28.19], [4.2, 7.54, 27.88], [4.16, 2.61, 27.68], [3.16, 4.84, 27.53], [0.49, 4.6, 27.63], [2.84, 10.25, 27.25], [0.31, 10.28, 27.04], [1.56, 2.03, 26.84], [1.58, 7.26, 27.11], [1.64, 0.55, 26.44], [4.11, 8.77, 26.25], [1.9, 3.9, 26.08], [1.56, 7.13, 25.59], [1.82, 0.26, 25.0], [1.31, 5.67, 25.11], [0.43, 8.0, 25.0], [2.91, 7.61, 25.02]], "relaxed_positions_A": [[0.0, 0.0, 7.28], [2.59, 2.59, 7.26], [2.6, 2.6, 10.92], [5.17, 0.0, 10.93], [0.0, 0.0, 14.58], [2.59, 2.59, 14.58], [2.55, 2.63, 18.2], [5.14, 0.13, 18.25], [0.04, 0.08, 22.77], [3.93, 3.19, 24.26], [0.0, 5.18, 7.28], [2.59, 7.76, 7.26], [2.6, 7.77, 10.92], [5.17, 5.17, 10.93], [0.0, 5.17, 14.58], [2.59, 7.76, 14.58], [2.55, 7.83, 18.14], [5.14, 5.19, 18.49], [4.97, 6.26, 22.65], [2.52, 8.42, 21.53], [2.88, 2.6, 43.03], [0.38, 2.64, 43.02], [1.66, 4.79, 42.98], [1.61, 10.09, 43.11], [1.64, 3.28, 42.48], [4.23, 1.53, 41.91], [1.64, 6.37, 41.78], [1.63, 9.79, 41.68], [1.64, 3.21, 40.94], [1.64, 8.27, 41.28], [0.38, 0.04, 40.91], [2.91, 0.03, 40.95], [0.29, 5.59, 40.34], [2.97, 5.6, 40.33], [4.23, 7.72, 40.28], [4.22, 2.67, 40.15], [4.23, 6.31, 39.74], [1.64, 4.3, 39.2], [4.22, 9.56, 39.35], [4.22, 2.39, 38.68], [4.23, 6.07, 38.26], [4.22, 0.95, 38.25], [2.98, 3.08, 38.05], [0.3, 3.08, 38.05], [2.9, 8.62, 37.79], [0.38, 8.62, 37.78], [1.64, 0.4, 37.65], [1.64, 5.62, 37.55], [1.64, 9.31, 37.16], [4.23, 7.35, 36.61], [1.64, 2.17, 36.61], [1.64, 5.39, 36.06], [1.64, 9.08, 35.67], [1.64, 3.95, 35.58], [0.39, 6.09, 35.45], [2.89, 6.09, 35.45], [0.3, 1.25, 35.14], [2.98, 1.25, 35.13], [4.23, 3.39, 35.02], [4.23, 8.61, 34.92], [4.23, 1.96, 34.53], [1.64, -0.01, 33.98], [4.23, 5.17, 33.98], [4.23, 8.38, 33.43], [4.23, 1.72, 33.04], [4.23, 6.95, 32.94], [2.98, 9.08, 32.82], [0.3, 9.08, 32.82], [2.89, 4.24, 32.51], [0.39, 4.24, 32.5], [1.64, 6.38, 32.39], [1.64, 1.26, 32.29], [1.64, 4.95, 31.9], [4.23, 2.99, 31.35], [1.64, 8.16, 31.35], [1.64, 1.02, 30.8], [1.64, 4.71, 30.4], [1.64, 9.94, 30.31], [0.38, 1.71, 30.18], [2.9, 1.71, 30.19], [0.33, 7.22, 29.9], [3.0, 7.2, 29.98], [4.23, 9.35, 29.7], [4.23, 4.27, 29.67], [4.23, 7.89, 29.32], [1.69, 5.98, 28.72], [4.22, 0.79, 28.66], [4.28, 4.02, 28.18], [4.15, 7.55, 27.86], [4.15, 2.59, 27.7], [3.08, 4.8, 27.54], [0.42, 4.62, 27.6], [2.87, 10.26, 27.13], [0.34, 10.25, 27.08], [1.56, 2.03, 26.89], [1.54, 7.24, 27.07], [1.62, 0.57, 26.42], [4.18, 8.77, 26.21], [1.8, 3.88, 26.04], [1.59, 7.12, 25.55], [1.67, 0.34, 24.95], [1.38, 5.66, 25.04], [0.46, 7.98, 24.93], [2.94, 7.62, 25.02]], "largest_force_eV_per_A": 0.075}, "notes_on_the_results": {"warnings": ["The joined cell has rearranged, moving an atom of I in RbI by 2.8 Å, and another search could end elsewhere.", "The crystals have begun to react or mix, and the values include that. These atoms have lost at least half of their shortest bonds to their own crystal, and are bonded to the other: 1 I of RbI (from Rb to In).", "Alone, the slab of InPO₄ has rearranged, moving an atom of O by 1.6 Å. Its bare levels are that slab's, and the work is measured against it.", "The joined cell is the search's own, and wasn't started again from the lower bare film, so it may not be the lowest. A lower one would have a higher work, and could have another line-up and dipole.", "The comparison with measurements had each search's own bare slabs and joined cell, so it doesn't test a work that is found this way."], "why_null": "Values of valence_offset_eV, conduction_offset_eV, interface_dipole_eV and alignment that aren't known to be sound are left out."}, "run_times": ["structure search with the learned potential PET-MAD and D3 (104 atoms): 402 s on 16 vCPUs (AMD EPYC).", "r²SCAN+rVV10 potentials and edges of a bulk crystal in our DFT code, 2 runs (2 to 12 atoms): 3 to 8 s each on 16 vCPUs (AMD EPYC).", "HSE06 band edges of a bulk crystal in our DFT code, 2 runs (2 to 12 atoms): 5 to 18 s each on 16 vCPUs (AMD EPYC).", "r²SCAN+rVV10 relaxation of a slab in our DFT code, 3 runs (20 to 104 atoms): 31 to 337 s each on 16 vCPUs (Intel Xeon).", "r²SCAN+rVV10 single point of a slab in our DFT code, 3 runs (20 to 104 atoms): 17 to 81 s each on 16 vCPUs (Intel Xeon).", "r²SCAN+rVV10 relaxation of the film that starts from the table's slab in our DFT code (84 atoms): 259 s on 16 vCPUs (Intel Xeon).", "r²SCAN+rVV10 single point of the film that starts from the table's slab in our DFT code (84 atoms): 52 s on 16 vCPUs (Intel Xeon).", "HSE06 band edges of RbI, at listed points and over the zone, in our DFT code (2 atoms): 14 s on 16 vCPUs (AMD EPYC).", "HSE06 band edges of InPO₄, at listed points and over the zone, in our DFT code (12 atoms): 13 s on 16 vCPUs (AMD EPYC)."]}